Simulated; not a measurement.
{"property": "segregation of a dopant, solute or vacancy to a planar fault", "host": "Ag", "host_structure": "fcc", "fault": "top of the slip by 1/6[1 1 -2] on (1 1 1)", "guest": "Ru on a site of Ag", "series": ["Guests on sites of Ag at the top of the slip by 1/6[1 1 -2] on (1 1 1) in fcc Ag"], "definition": "A segregation energy is that of the cell with the guest at a site, less that with it at the reference, 10.7 Å from the fault's middle. A negative one means that the fault binds the guest. The crystal has slipped by 0.52 of the vector, where its energy is highest, so a negative one lowers the barrier to slip.", "method": "r²SCAN, with plane waves and PAW, in a fixed periodic cell of 108 sites, in which the faults lie 21 Å apart and the guest 10.1 Å from its images. The learned potential PET-MAD, which knows no charge, relaxed 15 starts, with the guest or its neighbours pushed off each site. r²SCAN relaxed every atom, from each ideal site, keeping each start's symmetry, with each atomic plane's centre held sideways. The plane waves faded out smoothly about a cutoff of 450 eV, with Gaussian smearing of 0.2 eV, and energies are taken to zero width. It was relaxed on 4×4×1 k-points, and its energy is on 6×6×2. The DFT code's search for lower electronic states ran on each final structure, on the coarser mesh, and included magnetic ones. PBEsol and RPBE repeated the main sites as single points on r²SCAN's structures, at 360 and 360 eV. The structures were scaled by 0.988 for PBEsol and 1.026 for RPBE, which brings the pure host to that functional's own volume. There is no spin–orbit coupling, and no vibration or temperature. Neighbours are listed out to 3.54 Å, or to 1.22 times the nearest one's distance if that is more.", "known_errors": "These segregation energies haven't been checked against measurements. Wider or longer cells, or denser k-meshes, moved the energies of ten substitutional solutes in nonmagnetic elemental metals by 0.005 eV (5%) on average, and at most by 0.02. Larger cells weren't tried in compounds. A search with three times the starts and no symmetry changed one of 13 cases drawn at random, none of them an interstitial, by over 0.01 eV. That was Ni in TiN, by 0.06, which can leave its site in several directions. A metal's expansion is an estimate, corrected by the finer mesh's stress and a guessed stiffness, and can differ by 0.05 Å from its relaxed structure's.", "doubts": ["Some of these results are doubtful; see the notes after them."], "segregation_energy_on_the_site_nearest_the_fault's_middle_eV": {"r2SCAN": 0.075, "PBEsol": 0.102, "RPBE": 0.07}, "agreement": "The methods agree on the sign. They span 0.032, or 39% of their mean size.", "lowest_site_near_the_fault": {"height_ang": -5.96, "segregation_energy_eV": {"r2SCAN": 0.0, "PBEsol": 0.004, "RPBE": -0.001}}, "sites": [{"height_ang": -1.22, "segregation_energy_eV": {"r2SCAN": 0.075, "PBEsol": 0.102, "RPBE": 0.07}, "r2SCAN": {"without_the_guest": {"neighbours_ang": "2 Ag at 2.839, 9 Ag at 2.904, 1 Ag at 3.479, 1 Ag at 3.527", "bader_charge_e": 0.0}, "neighbours_ang": "2 Ag at 2.813, 2 Ag at 2.859, 2 Ag at 2.875, 3 Ag at 2.883, 2 Ag at 2.889, 1 Ag at 3.498, 1 Ag at 3.503", "move_off_the_site_ang": 0.02, "bader_charge_e": 0.04, "moment_muB": 1.64, "segregation_on_the_coarser_mesh_eV": 0.07}}, {"height_ang": -3.59, "segregation_energy_eV": {"r2SCAN": 0.011, "PBEsol": 0.023, "RPBE": 0.011}, "r2SCAN": {"without_the_guest": {"neighbours_ang": "12 Ag at 2.903", "bader_charge_e": 0.0}, "neighbours_ang": "9 Ag at 2.878, 3 Ag at 2.881", "move_off_the_site_ang": 0.0, "bader_charge_e": 0.04, "moment_muB": 1.63, "segregation_on_the_coarser_mesh_eV": 0.014}}, {"height_ang": -5.96, "segregation_energy_eV": {"r2SCAN": 0.0, "PBEsol": 0.004, "RPBE": -0.001}, "r2SCAN": {"without_the_guest": {"neighbours_ang": "12 Ag at 2.903", "bader_charge_e": 0.0}, "neighbours_ang": "12 Ag at 2.878", "move_off_the_site_ang": 0.0, "bader_charge_e": 0.04, "moment_muB": 1.62, "segregation_on_the_coarser_mesh_eV": 0.006}}, {"height_ang": -8.33, "segregation_energy_eV": {"r2SCAN": 0.0}, "r2SCAN": {"without_the_guest": {"neighbours_ang": "12 Ag at 2.903", "bader_charge_e": 0.0}, "neighbours_ang": "12 Ag at 2.878", "move_off_the_site_ang": 0.0, "bader_charge_e": 0.04, "moment_muB": 1.62, "segregation_on_the_coarser_mesh_eV": 0.001}}, {"height_ang": -10.7, "role": "the reference", "stands_at_eV": 0.0, "r2SCAN": {"without_the_guest": {"neighbours_ang": "12 Ag at 2.903", "bader_charge_e": 0.0}, "neighbours_ang": "12 Ag at 2.878", "move_off_the_site_ang": 0.0, "bader_charge_e": 0.04, "moment_muB": 1.62}}], "change_in_the_fault's_energy_for_each_percent_of_those_sites_mJ_per_m2": {"about": "It's an estimate for dilute guests spread at random, with no segregation. One part sums the energies on the 6 atomic planes of Ag nearest the fault, and is uncertain by about 0.7, from the reference alone. The other is from the fault's own stress, as each per cent changes the lattice by −0.054%, taken as alike along all axes.", "r2SCAN": 3.4, "its_parts": {"from_the_sites": 3.8, "from_the_lattice": -0.4}}, "relaxation_volume_at_the_reference_from_the_cell's_pressure_r2SCAN_ang3": -2.8, "clean_fault_r2SCAN": {"energy_mJ_per_m2": 103, "expansion_along_the_normal_ang": 0.07, "volume_for_each_site_ang3": 17.36}, "perfect_crystal_r2SCAN": {"space_group": "Fm-3m (225)", "unstrained_cell_to_which_the_indices_refer": {"a_ang": 4.105, "b_ang": 4.105, "c_ang": 4.105, "alpha": 90.0, "beta": 90.0, "gamma": 90.0}, "bulk_modulus_at_fixed_shape_and_sites_GPa": 103}, "structures_r2SCAN": {"about": "The atoms are those nearest the guest, in Å from it, with z along the fault's normal.", "cell_ang": [[8.708, -5.028, 0.0], [0.0, 10.055, 0.0], [0.755, 0.436, 21.407]], "at_a_height_of_-1.22_ang": ["Ru 0.000 0.000 0.000", "Ag 0.728 -1.242 2.417", "Ag -0.712 1.251 2.417", "Ag 1.416 2.484 0.004", "Ag 2.859 -0.015 0.004", "Ag 1.423 -0.843 -2.351", "Ag -0.019 1.654 -2.351", "Ag 1.421 -2.507 -0.001", "Ag -1.461 2.484 -0.001", "Ag -1.453 -0.839 -2.346", "Ag -1.452 -2.498 0.008", "Ag -2.889 -0.009 0.008", "Ag -2.165 -1.250 2.446", "Ag 2.183 1.260 2.433", "Ag 2.891 1.669 -2.368", "Ag -0.018 -3.369 -2.367", "Ag -2.926 1.668 -2.367", "Ag -0.711 -3.763 2.443", "Ag -3.614 1.266 2.443", "Ag 3.639 -1.251 2.439", "Ag 0.736 3.777 2.439", "Ag -0.713 -0.411 4.808", "Ag 2.192 -3.762 2.434", "Ag -2.162 3.779 2.434", "Ag 4.331 2.501 0.007", "Ag 1.435 0.828 -4.730", "Ag -0.022 5.019 0.004", "Ag 4.335 -2.528 0.004", "Ag 2.882 -3.363 -2.365", "Ag -1.471 4.177 -2.365"], "at_the_reference": ["Ru 0.000 0.000 0.000", "Ag 1.439 0.831 2.349", "Ag -1.439 -0.831 -2.349", "Ag 0.000 -1.662 2.348", "Ag 1.439 -0.831 -2.348", "Ag -1.439 0.831 2.348", "Ag 0.000 1.662 -2.348", "Ag 1.440 -2.494 0.000", "Ag -1.440 2.494 0.000", "Ag 1.440 2.494 0.000", "Ag 2.880 0.001 0.000", "Ag -1.440 -2.494 0.000", "Ag -2.880 -0.001 0.000", "Ag 0.000 -3.359 -2.370", "Ag 2.909 -1.680 2.370", "Ag -2.909 1.680 -2.370", "Ag 0.000 3.359 2.370", "Ag 2.909 1.680 -2.371", "Ag -2.909 -1.680 2.371", "Ag 1.452 -0.839 4.733", "Ag 0.000 -1.677 -4.733", "Ag 0.000 1.677 4.733", "Ag -1.452 0.839 -4.733", "Ag 1.452 0.838 -4.734", "Ag -1.452 -0.838 4.734", "Ag 2.898 3.351 2.366", "Ag -4.352 -0.834 -2.366", "Ag 4.352 0.834 2.366", "Ag -2.898 -3.351 -2.366", "Ag 1.453 -4.186 2.367"]}, "notes_on_the_results": {"doubts": ["In PBEsol the largest moments at the main sites are 0, 0, 0 and 0 μB, unlike r²SCAN's, so its energies are of another magnetic state."]}, "run_times": ["r²SCAN relaxation of the perfect crystal, in the DFT code (1 atoms): 11 s on 8 vCPUs (AMD EPYC).", "r²SCAN single points of the perfect crystal, in the DFT code (9 atoms): 43 s on 8 vCPUs (AMD EPYC).", "r²SCAN relaxations and single points along a slip, in the DFT code, 2 runs (9 atoms): 97 to 761 s each on 16 vCPUs (AMD EPYC).", "a search of a guest's sites and forms on the learned potential PET-MAD (108 atoms): 31 s on 16 vCPUs (Intel Xeon).", "r²SCAN runs of the wide cell without a guest, in the DFT code, 2 runs (108 atoms): 194 to 490 s each on 16 vCPUs (AMD EPYC, AMD EPYC 9755).", "r²SCAN relaxation and single point of a guest at one site, in the DFT code, 5 runs (108 atoms): 2,912 to 10,055 s each on 16 vCPUs (AMD EPYC, Intel Xeon, Intel Xeon 6975P-C).", "PBEsol search for the perfect crystal's volume, in the DFT code (1 atoms): 5 s on 8 vCPUs (AMD EPYC).", "PBEsol single points on r²SCAN's structures, in the DFT code, 3 runs (108 atoms): 1,439 to 2,913 s each on 16 vCPUs (Intel Xeon).", "PBEsol single points on r²SCAN's structures, in the DFT code (108 atoms): 473 s on 32 vCPUs (Intel Xeon).", "RPBE search for the perfect crystal's volume, in the DFT code (1 atoms): 6 s on 8 vCPUs (AMD EPYC).", "RPBE single points on r²SCAN's structures, in the DFT code, 4 runs (108 atoms): 585 to 1,672 s each on 16 vCPUs (AMD EPYC 9755, Intel Xeon 6975P-C)."]}